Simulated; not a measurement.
{"series": "The size of an interstitial Si in crystals with a gap, at the charge +1", "what_changes": "the host", "about": "These values are gathered from the members' own records, and the series may have further members that aren't given here. A pair of members is compared in the methods that have both. The methods disagree on it if two put it in opposite orders, each by more than any stated margin, and it's otherwise too close to tell if one is within that margin. Signs are counted likewise. A percentage is null where the mean size is within the margin. Agreement between methods doesn't show that they're right.", "quantities": [{"quantity": "the relaxation volume with the Fermi level tied to the conduction band's edge, in Å³", "methods_and_checks": ["Plane-wave PAW DFT, from supercells' stresses, with each method on its own lattice. Against measurements, and as a share of their mean size, HSE06 missed the volumes of 12 dopants in Si, Ge, GaAs and diamond by 20% on average, the pressure shifts of 16 levels in Si, Ge, GaAs and InP by 19%, and the traceless dipoles of 6 defects in Si and diamond by 26%, with every clear sign right. Most of those levels' shifts are largely the band's own. No other host was checked, and so no oxide or nitride."], "members": [{"member": "α-quartz", "note": "The search had doubts of its own about this state, such as a rearranged host or a poor fit to a point charge. This volume probably depends on the supercell."}, {"member": "β-Si3N4", "HSE06": 6.4, "DD-r²SCAN": 6.7, "r²SCAN": 6.9}]}]}